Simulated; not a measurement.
{"formula": "Cs2Zr7CBr18", "space_group": "R-3", "property": "orbital make-up of the electronic states", "method": {"name": "r²SCAN+rVV10, with Löwdin's projections of the states", "program": "our DFT code", "known_error": "In our tests on 61 crystals, our DFT code and VASP agreed within 0.05 eV on a centre and 1 point on a share nine times in ten, but another choice of orbitals often changes a share by 10 to 60% of itself, and typically moves a centre by 0.1 eV, or by 0.3 for an early metal's d and 0.7 for a metal's p."}, "notes": ["Our DFT code projects the states on free atoms' orbitals, made orthogonal by Löwdin's method, and our own script averages over energy, so counts and shares are approximate.", "The remaining notes are on the crystal's structure and ground state.", "Without a U, the gap in r²SCAN+rVV10 of a compound with moments on an open d shell can be several times too narrow.", "r²SCAN+rVV10 can choose the wrong magnetic order, or give one to a crystal that really has none."], "caution": "The crystal's structure or ground state is in some doubt; see the notes after the results.", "structure": {"cell": {"a": 9.988, "c": 27.508}, "sites": [["Cs", "6c", 0, 0, 0.277], ["Zr", "3a", 0, 0, 0], ["Zr", "18f", 0.0454, 0.205, 0.5477], ["C", "3b", 0, 0, 0.5], ["Br", "18f", 0.0366, 0.2377, 0.9428], ["Br", "18f", 0.0438, 0.2412, 0.1671], ["Br", "18f", 0.0521, 0.2392, 0.3881]], "relaxed_in": "r²SCAN+rVV10", "starting_structure": "a guess, made by putting other elements into another crystal's structure, and relaxing or resizing it with learned potentials"}, "values": {"filled_shells": null, "shares_of_the_band_edges_percent": null}, "ground_state": {"method": "r²SCAN+rVV10", "program": "our DFT code", "energy_above_hull_meV_per_atom": 0, "magnetic_order": "ferromagnetic", "kind_of_order_is_decided_in_this_method": false}, "notes_on_the_results": {"notes": ["A run for this analysis departs from the ground state's: a moment differs by 1.15 μB. So one of the two isn't converged, or they are in different states. For that reason its figures, which follow, don't count as the crystal's values. Filled states per atom, of the shells that this analysis covers, with their centre, and in brackets their mean energies around the 10% and the 90% mark: Cs 5p, 6.0 electrons at −9.64 eV (−9.67 to −9.40); Zr 4d, 2.7 electrons at −3.92 eV (−8.22 to −1.07); C 2p, 3.2 electrons at −4.41 eV (−5.74 to −3.98); Br 4p, 5.4 electrons at −4.74 eV (−6.13 to −3.44). Energies are from the valence-band top, and states are counted down to −17 eV. A shell may have gaps between its marks, and a little weight in a distant band can pull either one far out. The highest energy at which Cs 5p holds most of the states is −9.58 eV, and the next band begins 2.85 eV above that.", "A run for this analysis departs from the ground state's: a moment differs by 1.15 μB. So one of the two isn't converged, or they are in different states. For that reason its figures, which follow, don't count as the crystal's values. States within 0.3 eV of the valence-band top: 76% Zr 4d, 18% Br 4p and 6% in other orbitals. The highest filled state itself is 71% Zr 4d, 23% Br 4p and 7% in other orbitals. States within 0.3 eV of the conduction-band bottom: 78% Zr 4d, 17% Br 4p and 5% in other orbitals. The lowest empty state itself is 84% Zr 4d, 12% Br 4p and 3% in other orbitals. The analysis covers only Zr 4d, C 2p and Br 4p, so any other shell, such as the s of Cs and Zr, counts among the other orbitals, however large its part. The other spin's edge lies 1.29 eV below the top and 0.31 eV above the bottom. The top and the bottom have opposite spins.", "The remaining notes are on the crystal's structure and ground state.", "The magnetic order is undecided, since the lowest states are too close to rank with confidence.", "A distortion to a lower symmetry strains the crystal by up to 0.2% and shifts atoms by up to 0.03 Å, which is averaged out in the structure that is given."]}, "run_times": {"this_property": ["Our DFT code, r²SCAN+rVV10 single point with density of states, 2 runs (28 atoms, 336-point k-mesh for the density of states, spin-polarised): 8.5 min (4×4×4 k-mesh) and 12 min (150 k-points) on 16 vCPUs (Intel Xeon)."]}}